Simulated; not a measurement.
{"material": "Fm-3m Au(111) on P-3m1 CaI₂(0001)", "family": "metals on semiconductors and insulators", "design": {"substrate": "CaI2", "film": "Au", "fit": 1}, "method": "One abrupt interface between two stoichiometric slabs in vacuum, at 0 K, with the film strained to the substrate. Indices are on the axes of each space group's standard setting. Each crystal was relaxed beforehand in r²SCAN+rVV10 in VASP. The learned potential PET-MAD ranked its faces and endings, and with D3 chose the arrangement, and but for magnetic metals and some other magnets set the film's thinning and inner displacements and each slab's far face, which DFT holds as they are. r²SCAN+rVV10 in our DFT code (PAW, 480 eV, dipole correction) relaxed up to 6 Å on each side of the interface, and the same atoms of each slab alone, for up to three pairs of endings. The values are those of the pair with the highest work of separation less the cost of its two cuts, which is the potential's less what the bare slabs gain in DFT. Band edges are those of the unstrained bulk crystals in HSE06, plus any spin–orbit shift from r²SCAN in VASP, lined up by the atoms' potentials in each slab's middle, and followed to the interface along any field there.", "check_against_measurements": {"summary": "The barriers were compared with published measurements on 249 pairs, whatever face was measured and with a pair's two barriers related by its measured gap, and were 0.45 eV off for electrons and 0.53 for holes (root mean square), with the largest misses on wide gaps. Their differences between two substrates under one metal beat predicting none, though for electrons only narrowly without the gaps of over 5 eV, but those between two metals on one substrate didn't: they were 0.44 eV off against 0.38, though 70% of those measured at 0.2 eV or more had the right sign. The works were compared with those of 62 pairs, mostly from liquid drops on ceramics or glass and then raised by 28% (the median by which the solid metals' calculated surface energies exceed their liquids' measured surface tensions), and were 0.76 J/m² too high on average, most of all on nitrides, SiC and diamond, and their differences were worse than predicting none (1.04 against 0.54 J/m²). The dipole is unchecked. Where two metals' barriers were calculated to differ by 0.65 eV or more, the measured difference was typically a third of that, so a ranking of metals is the calculation's, and may not hold in real contacts. The 25 electron barriers that were calculated at 0.6 eV or less, with 1.5 eV or more for holes, were 0.5 eV too low on average. About a fifth of the library was added after this comparison: most of its magnets, ordered alloys and semimetals, every crystal of over 24 atoms, and those with Pr, Nd or a noble gas. Eleven electron barriers with those metals, seven of them Cr's, were then 0.77 eV off, or 0.43 without Cr on BN, which was 2.2 eV too low. Three more were stopped unfinished.", "properties": {"electron barrier": {"bar": "missed, with an error in a change of substrate of 0.63 eV, against a bar of 0.40 and 1.31 for predicting no change", "least_change_taken_as_resolved": "0.65 eV"}, "hole barrier": {"bar": "missed, with an error in a change of substrate of 0.80 eV, against a bar of 0.40 and 1.71 for predicting no change", "least_change_taken_as_resolved": "0.8 eV"}}, "failed": {"a barrier's change between two metals on one substrate": "an error of 0.44 eV, against a bar of 0.40 and 0.38 for predicting no change", "work of separation": "an error in a change of 1.04 J/m², against a bar of 0.45 and 0.54 for predicting no change"}}, "warnings": ["Nothing tests how far the two crystals would react in time, or whether this interface could be grown. Other faces, endings or oxygen contents can give very different values."], "caution": "Some of these results are doubtful; see the notes after them.", "substrate": {"formula": "CaI2", "space_group": "P-3m1", "lattice_lengths_A": [4.473, 4.473, 6.988], "face": "(0001)", "cells_in_the_ending": 1, "outer_planes_before_relaxing": "I, Ca at 1.8 Å", "on_the_relaxed_bare_face": "each element's outermost atom lies at a depth of 0.0 Å for I and 1.8 Å for Ca", "hse06_gap_eV": 4.28, "r2scan_rvv10_gap_without_spin_orbit_coupling_eV": 3.91, "spin_orbit_coupling_included": true, "bare_ionisation_energy_eV": 6.77, "bare_electron_affinity_eV": 2.49}, "film": {"formula": "Au", "space_group": "Fm-3m", "lattice_lengths_A": [4.112, 4.112, 4.112], "face": "(111)", "cells_in_the_ending": 1, "outer_planes_before_relaxing": "Au, Au at 2.4 Å", "note": "The lattice lengths are the unstrained crystal's, and the bare levels the strained film's.", "bare_work_function_eV": 5.24}, "fit": "7 cells of Au(111) on 3 of CaI₂(0001), with [2-31] along [1-100], in 52.0 Å² and 62 atoms; the film is strained by +0.7% and +0.7% in the plane and −1.0% along its normal", "values": {"electron_barrier_eV": 1.87, "hole_barrier_eV": 2.41, "work_of_separation_J_per_m2": 0.36, "shortest_distance_across_A": 3.36, "interface_dipole_eV": 0.88}, "standard_errors": {}, "definitions": {"electron_barrier_eV": "The substrate's conduction edge less the Fermi level.", "hole_barrier_eV": "The Fermi level less the substrate's valence edge.", "work_of_separation_J_per_m2": "The energy to part the interface into two relaxed slabs, with the film still strained.", "shortest_distance_across_A": "The shortest distance between an atom of the substrate and one of the film.", "interface_dipole_eV": "How far joining raises the film's levels against the substrate's, from where a common vacuum level puts them."}, "search": ["the learned potential PET-MAD, with D3's dispersion, relaxed 32 placings, and has a work of separation of 0.30 J/m² for this one", "CaI₂ ends, before relaxing and in one cell of its face, in I, Ca at 1.8 Å"], "other_endings": [], "bonding": "shortest distance across 3.36 Å (Au–I, the film's atom first); contacts within 1.17 times their covalent radii and 0.7 Å of both atoms' shortest: none", "structure": {"cell_A": [[0.0, 7.747, 0.0], [-6.709, -3.873, 0.0], [0.0, 0.0, 43.2]], "symbols": "I Ca I I Ca I I Ca I I Ca I I Ca I I Ca I I Ca I I Ca I I Ca I Au Au Au Au Au Au Au Au Au Au Au Au Au Au Au Au Au Au Au Au Au Au Au Au Au Au Au Au Au Au Au Au Au Au Au", "substrate_atoms": 27, "positions_from_the_learned_potential_A": [[-2.24, 1.29, 6.52], [-4.48, -0.0, 8.29], [-4.47, 2.58, 10.07], [-2.24, 1.29, 13.53], [-4.47, -0.0, 15.31], [-4.47, 2.58, 17.09], [-2.26, 1.26, 20.48], [-4.51, -0.02, 22.22], [-4.48, 2.57, 24.0], [-4.47, 5.16, 6.52], [-0.0, 7.74, 8.29], [-0.0, 2.58, 10.07], [-4.47, -2.58, 13.53], [0.0, 0.0, 15.31], [0.0, 2.58, 17.09], [-4.53, -2.6, 20.47], [-0.03, -0.02, 22.26], [-0.05, 2.59, 24.0], [-0.0, 5.16, 6.52], [-2.24, 3.87, 8.29], [-2.24, -1.29, 10.07], [-6.71, 1.29, 13.53], [-2.24, 3.87, 15.31], [-2.24, 6.46, 17.09], [-0.02, 5.17, 20.48], [-2.27, 3.86, 22.18], [-2.29, 6.42, 24.0], [-5.24, 3.31, 36.68], [-5.55, -2.78, 34.28], [-3.96, 4.42, 31.93], [-5.24, 3.3, 29.58], [-5.55, -2.8, 27.2], [-2.36, 3.86, 36.68], [-2.68, 5.52, 34.28], [-1.08, 4.97, 31.93], [-2.36, 3.86, 29.57], [-2.7, 5.5, 27.19], [-3.32, 1.1, 36.68], [-3.64, 2.76, 34.28], [-2.04, 2.21, 31.93], [-3.32, 1.1, 29.58], [-3.62, 2.74, 27.19], [-6.19, 0.54, 36.68], [-6.51, 2.2, 34.28], [-4.92, 1.65, 31.93], [-6.2, 0.54, 29.58], [-6.52, 2.19, 27.2], [-0.44, 1.65, 36.68], [-0.76, 3.31, 34.28], [-5.87, -1.11, 31.93], [-0.44, 1.65, 29.58], [-0.77, 3.32, 27.19], [-1.4, 6.63, 36.68], [-1.72, 0.54, 34.28], [-0.12, -0.01, 31.93], [-1.41, 6.63, 29.59], [-1.71, 0.54, 27.2], [-4.28, -1.67, 36.68], [-4.59, -0.01, 34.28], [-3.0, -0.56, 31.93], [-4.27, -1.67, 29.58], [-4.6, -0.02, 27.21]], "relaxed_positions_A": [[-2.24, 1.29, 6.52], [-4.48, -0.0, 8.29], [-4.47, 2.58, 10.07], [-2.24, 1.29, 13.53], [-4.47, 0.0, 15.31], [-4.47, 2.58, 17.09], [-2.25, 1.27, 20.45], [-4.49, -0.01, 22.22], [-4.47, 2.57, 23.98], [-4.47, 5.16, 6.52], [-0.0, 7.74, 8.29], [-0.0, 2.58, 10.07], [-4.47, -2.58, 13.53], [0.0, 0.0, 15.31], [0.0, 2.58, 17.09], [-4.5, -2.59, 20.45], [-0.02, -0.01, 22.23], [-0.03, 2.58, 23.98], [-0.0, 5.16, 6.52], [-2.24, 3.87, 8.29], [-2.24, -1.29, 10.07], [-6.71, 1.29, 13.53], [-2.24, 3.87, 15.31], [-2.24, 6.46, 17.09], [-0.01, 5.16, 20.45], [-2.25, 3.86, 22.2], [-2.26, 6.43, 23.98], [-5.21, 3.28, 36.67], [-5.53, -2.81, 34.28], [-3.93, 4.38, 31.93], [-5.23, 3.3, 29.61], [-5.57, -2.79, 27.25], [-2.34, 3.83, 36.67], [-2.65, 5.49, 34.28], [-1.06, 4.94, 31.93], [-2.36, 3.85, 29.6], [-2.71, 5.52, 27.24], [-3.29, 1.06, 36.67], [-3.61, 2.72, 34.28], [-2.02, 2.17, 31.93], [-3.32, 1.09, 29.61], [-3.64, 2.75, 27.24], [-6.17, 0.51, 36.67], [-6.49, 2.17, 34.28], [-4.89, 1.62, 31.93], [-6.19, 0.53, 29.61], [-6.53, 2.2, 27.26], [-0.42, 1.62, 36.67], [-0.74, 3.28, 34.28], [-5.85, -1.15, 31.93], [-0.44, 1.64, 29.61], [-0.78, 3.32, 27.24], [-1.38, 6.6, 36.67], [-1.69, 0.51, 34.28], [-0.1, -0.04, 31.93], [-1.4, 6.62, 29.61], [-1.73, 0.55, 27.26], [-4.25, -1.7, 36.67], [-4.57, -0.04, 34.28], [-2.97, -0.6, 31.93], [-4.27, -1.68, 29.61], [-4.61, -0.01, 27.26]], "largest_force_eV_per_A": 0.009}, "notes_on_the_results": {"known_limit": "Against measurements of liquid metals on crystals with a gap, this method's works of separation did worse than predicting no change. They are those of ideal, clean faces, and can be many times the measured ones, above all on diamond, SiC and nitrides. "}, "run_times": ["structure search with the learned potential PET-MAD and D3 (62 atoms): 67 s on 16 vCPUs (AMD EPYC).", "r²SCAN+rVV10 potentials and edges of a bulk crystal in our DFT code (3 atoms): 3 s on 16 vCPUs (AMD EPYC).", "HSE06 band edges of a bulk crystal in our DFT code (3 atoms): 5 s on 16 vCPUs (AMD EPYC).", "r²SCAN+rVV10 relaxation of a slab in our DFT code, 3 runs (27 to 62 atoms): 22 to 413 s each on 16 vCPUs (AMD EPYC).", "r²SCAN+rVV10 single point of a slab in our DFT code, 3 runs (27 to 62 atoms): 48 to 315 s each on 16 vCPUs (AMD EPYC, Intel Xeon)."]}